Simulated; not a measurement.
{"material": "Fm-3m YP(100) on P6₃/mmc BN(0001)", "family": "metals on semiconductors and insulators", "design": {"substrate": "BN", "film": "YP", "fit": 1}, "method": "One abrupt interface between two stoichiometric slabs in vacuum, at 0 K, with the film strained to the substrate. Indices are on the axes of each space group's standard setting. Each crystal was relaxed beforehand in r²SCAN+rVV10 in VASP. The learned potential PET-MAD ranked its faces and endings, and with D3 chose the arrangement, and but for magnetic metals and some other magnets set the film's thinning and inner displacements and each slab's far face, which DFT holds as they are. r²SCAN+rVV10 in our DFT code (PAW, 480 eV, dipole correction) relaxed up to 6 Å on each side of the interface, and the same atoms of each slab alone, for up to three pairs of endings. The values are those of the pair with the highest work of separation less the cost of its two cuts, which is the potential's less what the bare slabs gain in DFT. Band edges are those of the unstrained bulk crystals in HSE06, plus any spin–orbit shift from r²SCAN in VASP, lined up by the atoms' potentials in each slab's middle, and followed to the interface along any field there.", "check_against_measurements": {"summary": "The barriers were compared with published measurements on 249 pairs, whatever face was measured and with a pair's two barriers related by its measured gap, and were 0.45 eV off for electrons and 0.53 for holes (root mean square), with the largest misses on wide gaps. Their differences between two substrates under one metal beat predicting none, though for electrons only narrowly without the gaps of over 5 eV, but those between two metals on one substrate didn't: they were 0.44 eV off against 0.38, though 70% of those measured at 0.2 eV or more had the right sign. The works were compared with those of 62 pairs, mostly from liquid drops on ceramics or glass and then raised by 28% (the median by which the solid metals' calculated surface energies exceed their liquids' measured surface tensions), and were 0.76 J/m² too high on average, most of all on nitrides, SiC and diamond, and their differences were worse than predicting none (1.04 against 0.54 J/m²). The dipole is unchecked. Where two metals' barriers were calculated to differ by 0.65 eV or more, the measured difference was typically a third of that, so a ranking of metals is the calculation's, and may not hold in real contacts. The 25 electron barriers that were calculated at 0.6 eV or less, with 1.5 eV or more for holes, were 0.5 eV too low on average. About a fifth of the library was added after this comparison: most of its magnets, ordered alloys and semimetals, every crystal of over 24 atoms, and those with Pr, Nd or a noble gas. Eleven electron barriers with those metals, seven of them Cr's, were then 0.77 eV off, or 0.43 without Cr on BN, which was 2.2 eV too low. Three more were stopped unfinished.", "properties": {"electron barrier": {"bar": "missed, with an error in a change of substrate of 0.63 eV, against a bar of 0.40 and 1.31 for predicting no change", "least_change_taken_as_resolved": "0.65 eV"}, "hole barrier": {"bar": "missed, with an error in a change of substrate of 0.80 eV, against a bar of 0.40 and 1.71 for predicting no change", "least_change_taken_as_resolved": "0.8 eV"}}, "failed": {"a barrier's change between two metals on one substrate": "an error of 0.44 eV, against a bar of 0.40 and 0.38 for predicting no change", "work of separation": "an error in a change of 1.04 J/m², against a bar of 0.45 and 0.54 for predicting no change"}}, "known_limit": "Against measurements of liquid metals on crystals with a gap, this method's works of separation did worse than predicting no change. They are those of ideal, clean faces, and can be many times the measured ones, above all on diamond, SiC and nitrides.", "warnings": ["Nothing tests how far the two crystals would react in time, or whether this interface could be grown. Other faces, endings or oxygen contents can give very different values."], "caution": "Some of these results are doubtful; see the notes after them.", "substrate": {"formula": "BN", "space_group": "P6_3/mmc", "lattice_lengths_A": [2.502, 2.502, 6.471], "face": "(0001)", "cells_in_the_ending": 1, "outer_planes_before_relaxing": "BN, BN at 3.2 Å", "on_the_relaxed_bare_face": "each element's outermost atom lies at a depth of 0.0 Å for N and 0.0 Å for B", "hse06_gap_eV": 5.52, "r2scan_rvv10_gap_without_spin_orbit_coupling_eV": 4.72, "spin_orbit_coupling_included": false, "bare_ionisation_energy_eV": 6.64, "bare_electron_affinity_eV": 1.13}, "film": {"formula": "YP", "space_group": "Fm-3m", "lattice_lengths_A": [5.67, 5.67, 5.67], "face": "(100)", "cells_in_the_ending": 1, "outer_planes_before_relaxing": "YP, YP at 2.8 Å", "on_the_relaxed_bare_face": "each element's outermost atom lies at a depth of 0.0 Å for P and 0.1 Å for Y", "note": "The lattice lengths are the unstrained crystal's, and the bare levels the strained film's.", "bare_work_function_eV": 4.05}, "fit": "5 cells of YP(100) on 15 of BN(0001), with [031] along [7-5-20], in 81.3 Å² and 230 atoms; the film is strained by +2.6% and −1.3% in the plane and +0.1% along its normal", "values": {"electron_barrier_eV": 2.58, "hole_barrier_eV": 2.93, "work_of_separation_J_per_m2": 0.34, "shortest_distance_across_A": 3.72, "interface_dipole_eV": 0.34}, "standard_errors": {"electron_barrier_eV": 0.07, "hole_barrier_eV": 0.07, "interface_dipole_eV": 0.07}, "definitions": {"electron_barrier_eV": "The substrate's conduction edge less the Fermi level.", "hole_barrier_eV": "The Fermi level less the substrate's valence edge.", "work_of_separation_J_per_m2": "The energy to part the interface into two relaxed slabs, with the film still strained.", "shortest_distance_across_A": "The shortest distance between an atom of the substrate and one of the film.", "interface_dipole_eV": "How far joining raises the film's levels against the substrate's, from where a common vacuum level puts them.", "standard_errors": "Rough allowances for tied endings, a field in a slab, charge in r²SCAN's bands or a semimetal's gap on the k-mesh. They aren't statistical, and leave out the method's own error."}, "search": ["the learned potential PET-MAD, with D3's dispersion, relaxed 32 placings, and has a work of separation of 0.25 J/m² for this one", "BN ends, before relaxing and in one cell of its face, in BN, BN at 3.2 Å", "YP ends, before relaxing and in one cell of its face, in YP, YP at 2.8 Å"], "other_endings": [], "bonding": "shortest distance across 3.72 Å (P–B, the film's atom first); contacts within 1.17 times their covalent radii and 0.7 Å of both atoms' shortest: none", "structure": {"cell_A": [[-2.502, 8.668, 0.0], [-8.758, -2.167, 0.0], [0.0, 0.0, 44.8]], "symbols": "B N B N B N B N B N B N B N B N B N B N B N B N B N B N B N B N B N B N B N B N B N B N B N B N B N B N B N B N B N B N B N B N B N B N B N B N B N B N B N B N B N B N B N B N B N B N B N B N B N B N B N B N B N B N B N B N B N B N B N B N B N B N B N B N B N B N B N B N B N B N B N B N B N B N B N B N B N B N B N B N B N B N B N B N B N B N B N B N B N B N Y P Y P Y P Y P Y P Y P Y P Y P Y P Y P Y P Y P Y P Y P Y P Y P Y P Y P Y P Y P Y P Y P Y P Y P Y P", "substrate_atoms": 180, "positions_from_the_learned_potential_A": [[-7.49, 1.44, 6.53], [-6.24, 0.72, 6.53], [-6.27, 0.71, 9.86], [-7.52, 1.44, 9.85], [-7.51, 1.44, 13.22], [-6.26, 0.72, 13.22], [-6.26, 0.72, 16.46], [-7.51, 1.44, 16.46], [-7.51, 1.45, 19.81], [-6.26, 0.72, 19.81], [-6.27, 0.73, 23.07], [-7.52, 1.45, 23.09], [-8.74, 3.61, 6.53], [-7.49, 2.89, 6.53], [-7.52, 2.88, 9.86], [-8.77, 3.6, 9.85], [-8.76, 3.61, 13.22], [-7.51, 2.89, 13.22], [-7.51, 2.89, 16.46], [-8.76, 3.61, 16.46], [-8.76, 3.62, 19.81], [-7.51, 2.89, 19.81], [-7.52, 2.89, 23.07], [-8.77, 3.62, 23.07], [-9.99, 5.78, 6.53], [-8.74, 5.06, 6.53], [-8.77, 5.05, 9.86], [-10.02, 5.77, 9.85], [-10.01, 5.78, 13.22], [-8.76, 5.06, 13.22], [-8.76, 5.06, 16.46], [-10.01, 5.78, 16.46], [-10.01, 5.78, 19.81], [-8.76, 5.06, 19.81], [-8.77, 5.06, 23.04], [-10.02, 5.78, 23.02], [-4.99, 1.44, 6.53], [-3.74, 0.72, 6.53], [-3.76, 0.71, 9.86], [-5.01, 1.44, 9.85], [-5.0, 1.44, 13.22], [-3.75, 0.72, 13.22], [-3.75, 0.72, 16.46], [-5.0, 1.44, 16.46], [-5.01, 1.45, 19.81], [-3.75, 0.73, 19.81], [-3.76, 0.72, 23.1], [-5.02, 1.45, 23.1], [-6.24, 3.61, 6.53], [-4.99, 2.89, 6.53], [-5.01, 2.88, 9.86], [-6.27, 3.6, 9.85], [-6.26, 3.61, 13.22], [-5.0, 2.89, 13.22], [-5.0, 2.89, 16.46], [-6.26, 3.61, 16.46], [-6.26, 3.61, 19.81], [-5.0, 2.89, 19.81], [-5.02, 2.89, 23.08], [-6.27, 3.61, 23.04], [-7.49, 5.78, 6.53], [-6.24, 5.06, 6.53], [-6.27, 5.05, 9.86], [-7.52, 5.77, 9.85], [-7.51, 5.78, 13.22], [-6.26, 5.06, 13.22], [-6.26, 5.06, 16.46], [-7.51, 5.78, 16.46], [-7.5, 5.78, 19.81], [-6.25, 5.06, 19.81], [-6.27, 5.06, 23.05], [-7.52, 5.78, 23.05], [-6.24, -0.72, 6.53], [-7.49, 7.22, 6.53], [-7.52, 7.21, 9.86], [-6.27, -0.73, 9.85], [-6.26, -0.72, 13.22], [-7.51, 7.22, 13.22], [-7.51, 7.22, 16.46], [-6.26, -0.72, 16.46], [-6.25, -0.72, 19.81], [-7.5, 7.22, 19.81], [-7.52, 7.23, 23.06], [-6.27, -0.72, 23.06], [-2.49, 1.44, 6.53], [-1.23, 0.72, 6.53], [-1.26, 0.71, 9.86], [-2.51, 1.44, 9.85], [-2.5, 1.44, 13.22], [-1.25, 0.72, 13.22], [-1.25, 0.72, 16.46], [-2.5, 1.44, 16.46], [-2.5, 1.45, 19.81], [-1.25, 0.73, 19.81], [-1.26, 0.73, 23.08], [-2.51, 1.45, 23.1], [-3.74, 3.61, 6.53], [-2.49, 2.89, 6.53], [-2.51, 2.88, 9.86], [-3.76, 3.6, 9.85], [-3.75, 3.61, 13.22], [-2.5, 2.89, 13.22], [-2.5, 2.89, 16.46], [-3.75, 3.61, 16.46], [-3.75, 3.62, 19.81], [-2.5, 2.9, 19.81], [-2.51, 2.89, 23.09], [-3.76, 3.62, 23.11], [-4.99, 5.78, 6.53], [-3.74, 5.06, 6.53], [-3.76, 5.05, 9.86], [-5.01, 5.77, 9.85], [-5.0, 5.78, 13.22], [-3.75, 5.06, 13.22], [-3.75, 5.06, 16.46], [-5.0, 5.78, 16.46], [-5.01, 5.78, 19.81], [-3.75, 5.06, 19.81], [-3.76, 5.07, 23.08], [-5.02, 5.78, 23.05], [-3.74, -0.72, 6.53], [-4.99, 7.22, 6.53], [-5.01, 7.21, 9.86], [-3.76, -0.73, 9.85], [-3.75, -0.72, 13.22], [-5.0, 7.22, 13.22], [-5.0, 7.22, 16.46], [-3.75, -0.72, 16.46], [-3.75, -0.72, 19.81], [-5.0, 7.23, 19.81], [-5.02, 7.23, 23.06], [-3.77, -0.72, 23.06], [-8.74, -0.72, 6.53], [-7.49, -1.44, 6.53], [-7.52, -1.45, 9.86], [-8.77, -0.73, 9.85], [-8.76, -0.72, 13.22], [-7.51, -1.44, 13.22], [-7.51, -1.44, 16.46], [-8.76, -0.72, 16.46], [-8.76, -0.72, 19.81], [-7.51, -1.44, 19.81], [-7.52, -1.45, 23.05], [-8.77, -0.72, 23.07], [-1.23, 3.61, 6.53], [-8.74, 0.72, 6.53], [-8.77, 0.71, 9.86], [-1.26, 3.6, 9.85], [-1.25, 3.61, 13.22], [-8.76, 0.72, 13.22], [-8.76, 0.72, 16.46], [-1.25, 3.61, 16.46], [-1.25, 3.62, 19.81], [-8.76, 0.73, 19.81], [-8.77, 0.72, 23.07], [-1.26, 3.61, 23.06], [-2.49, 5.78, 6.53], [-9.99, 2.89, 6.53], [-10.02, 2.88, 9.86], [-2.51, 5.77, 9.85], [-2.5, 5.78, 13.22], [-10.01, 2.89, 13.22], [-10.01, 2.89, 16.46], [-2.5, 5.78, 16.46], [-2.5, 5.78, 19.81], [-10.01, 2.9, 19.81], [-10.02, 2.89, 23.05], [-2.51, 5.78, 23.05], [-3.74, 7.95, 6.53], [-2.49, 7.22, 6.53], [-2.51, 7.21, 9.86], [-3.76, 7.94, 9.85], [-3.75, 7.95, 13.22], [-2.5, 7.22, 13.22], [-2.5, 7.22, 16.46], [-3.75, 7.95, 16.46], [-3.75, 7.95, 19.81], [-2.5, 7.23, 19.81], [-2.51, 7.22, 23.04], [-3.76, 7.95, 23.07], [-9.58, 3.4, 38.15], [-6.7, 3.18, 38.27], [-6.7, 3.18, 35.43], [-9.59, 3.4, 35.4], [-9.59, 3.4, 32.59], [-6.71, 3.18, 32.59], [-6.71, 3.18, 29.73], [-9.59, 3.4, 29.77], [-9.59, 3.39, 27.02], [-6.71, 3.18, 26.9], [-6.58, 6.0, 38.15], [-3.7, 5.79, 38.27], [-3.7, 5.78, 35.43], [-6.58, 6.0, 35.4], [-6.58, 6.0, 32.59], [-3.71, 5.78, 32.59], [-3.7, 5.78, 29.73], [-6.58, 6.0, 29.77], [-6.58, 6.0, 27.03], [-3.7, 5.79, 26.91], [-6.83, 0.37, 38.15], [-3.95, 0.15, 38.27], [-3.95, 0.15, 35.43], [-6.83, 0.37, 35.4], [-6.83, 0.37, 32.59], [-3.96, 0.15, 32.59], [-3.95, 0.15, 29.74], [-6.84, 0.37, 29.77], [-6.82, 0.37, 27.03], [-3.95, 0.15, 26.91], [-3.83, 2.97, 38.15], [-0.95, 2.75, 38.27], [-0.95, 2.75, 35.43], [-3.83, 2.97, 35.4], [-3.83, 2.97, 32.59], [-0.95, 2.75, 32.59], [-0.95, 2.75, 29.73], [-3.83, 2.97, 29.76], [-3.83, 2.96, 27.01], [-0.95, 2.75, 26.9], [-1.07, -0.07, 38.15], [-9.46, 6.22, 38.27], [-9.46, 6.22, 35.43], [-1.08, -0.07, 35.4], [-1.08, -0.07, 32.59], [-9.46, 6.22, 32.59], [-9.46, 6.22, 29.73], [-1.08, -0.06, 29.77], [-1.08, -0.06, 27.03], [-9.46, 6.22, 26.91]], "relaxed_positions_A": [[-7.49, 1.44, 6.53], [-6.24, 0.72, 6.53], [-6.27, 0.71, 9.86], [-7.52, 1.44, 9.85], [-7.51, 1.44, 13.22], [-6.26, 0.72, 13.22], [-6.26, 0.72, 16.46], [-7.51, 1.44, 16.46], [-7.51, 1.45, 19.78], [-6.26, 0.72, 19.78], [-6.27, 0.73, 23.09], [-7.52, 1.45, 23.11], [-8.74, 3.61, 6.53], [-7.49, 2.89, 6.53], [-7.52, 2.88, 9.86], [-8.77, 3.6, 9.85], [-8.76, 3.61, 13.22], [-7.51, 2.89, 13.22], [-7.51, 2.89, 16.46], [-8.76, 3.61, 16.46], [-8.76, 3.61, 19.78], [-7.51, 2.89, 19.78], [-7.52, 2.9, 23.12], [-8.77, 3.62, 23.16], [-9.99, 5.78, 6.53], [-8.74, 5.06, 6.53], [-8.77, 5.05, 9.86], [-10.02, 5.77, 9.85], [-10.01, 5.78, 13.22], [-8.76, 5.06, 13.22], [-8.76, 5.06, 16.46], [-10.01, 5.78, 16.46], [-10.01, 5.78, 19.78], [-8.76, 5.06, 19.78], [-8.78, 5.07, 23.14], [-10.03, 5.78, 23.1], [-4.99, 1.44, 6.53], [-3.74, 0.72, 6.53], [-3.76, 0.71, 9.86], [-5.01, 1.44, 9.85], [-5.0, 1.44, 13.22], [-3.75, 0.72, 13.22], [-3.75, 0.72, 16.46], [-5.0, 1.44, 16.46], [-5.01, 1.44, 19.78], [-3.76, 0.72, 19.78], [-3.77, 0.73, 23.09], [-5.02, 1.45, 23.08], [-6.24, 3.61, 6.53], [-4.99, 2.89, 6.53], [-5.01, 2.88, 9.86], [-6.27, 3.6, 9.85], [-6.26, 3.61, 13.22], [-5.0, 2.89, 13.22], [-5.0, 2.89, 16.46], [-6.26, 3.61, 16.46], [-6.26, 3.61, 19.78], [-5.01, 2.89, 19.79], [-5.02, 2.9, 23.1], [-6.27, 3.62, 23.07], [-7.49, 5.78, 6.53], [-6.24, 5.06, 6.53], [-6.27, 5.05, 9.86], [-7.52, 5.77, 9.85], [-7.51, 5.78, 13.22], [-6.26, 5.06, 13.22], [-6.26, 5.06, 16.46], [-7.51, 5.78, 16.46], [-7.51, 5.78, 19.78], [-6.26, 5.06, 19.78], [-6.27, 5.06, 23.1], [-7.52, 5.79, 23.14], [-6.24, -0.72, 6.53], [-7.49, 7.22, 6.53], [-7.52, 7.21, 9.86], [-6.27, -0.73, 9.85], [-6.26, -0.72, 13.22], [-7.51, 7.22, 13.22], [-7.51, 7.22, 16.46], [-6.26, -0.72, 16.46], [-6.26, -0.72, 19.78], [-7.51, 7.22, 19.78], [-7.52, 7.24, 23.11], [-6.27, -0.71, 23.11], [-2.49, 1.44, 6.53], [-1.23, 0.72, 6.53], [-1.26, 0.71, 9.86], [-2.51, 1.44, 9.85], [-2.5, 1.44, 13.22], [-1.25, 0.72, 13.22], [-1.25, 0.72, 16.46], [-2.5, 1.44, 16.46], [-2.5, 1.45, 19.78], [-1.25, 0.72, 19.78], [-1.27, 0.73, 23.1], [-2.52, 1.45, 23.08], [-3.74, 3.61, 6.53], [-2.49, 2.89, 6.53], [-2.51, 2.88, 9.86], [-3.76, 3.6, 9.85], [-3.75, 3.61, 13.22], [-2.5, 2.89, 13.22], [-2.5, 2.89, 16.46], [-3.75, 3.61, 16.46], [-3.76, 3.61, 19.78], [-2.51, 2.89, 19.78], [-2.51, 2.9, 23.1], [-3.77, 3.62, 23.15], [-4.99, 5.78, 6.53], [-3.74, 5.06, 6.53], [-3.76, 5.05, 9.86], [-5.01, 5.77, 9.85], [-5.0, 5.78, 13.22], [-3.75, 5.06, 13.22], [-3.75, 5.06, 16.46], [-5.0, 5.78, 16.46], [-5.01, 5.78, 19.78], [-3.76, 5.06, 19.78], [-3.77, 5.07, 23.13], [-5.02, 5.79, 23.11], [-3.74, -0.72, 6.53], [-4.99, 7.22, 6.53], [-5.01, 7.21, 9.86], [-3.76, -0.73, 9.85], [-3.75, -0.72, 13.22], [-5.0, 7.22, 13.22], [-5.0, 7.22, 16.46], [-3.75, -0.72, 16.46], [-3.76, -0.72, 19.78], [-5.01, 7.22, 19.78], [-5.02, 7.23, 23.12], [-3.77, -0.71, 23.08], [-8.74, -0.72, 6.53], [-7.49, -1.44, 6.53], [-7.52, -1.45, 9.86], [-8.77, -0.73, 9.85], [-8.76, -0.72, 13.22], [-7.51, -1.44, 13.22], [-7.51, -1.44, 16.46], [-8.76, -0.72, 16.46], [-8.76, -0.72, 19.78], [-7.51, -1.44, 19.78], [-7.52, -1.44, 23.11], [-8.77, -0.72, 23.09], [-1.23, 3.61, 6.53], [-8.74, 0.72, 6.53], [-8.77, 0.71, 9.86], [-1.26, 3.6, 9.85], [-1.25, 3.61, 13.22], [-8.76, 0.72, 13.22], [-8.76, 0.72, 16.46], [-1.25, 3.61, 16.46], [-1.25, 3.61, 19.78], [-8.76, 0.72, 19.78], [-8.78, 0.73, 23.1], [-1.27, 3.62, 23.06], [-2.49, 5.78, 6.53], [-9.99, 2.89, 6.53], [-10.02, 2.88, 9.86], [-2.51, 5.77, 9.85], [-2.5, 5.78, 13.22], [-10.01, 2.89, 13.22], [-10.01, 2.89, 16.46], [-2.5, 5.78, 16.46], [-2.5, 5.78, 19.78], [-10.01, 2.89, 19.78], [-10.03, 2.9, 23.1], [-2.52, 5.79, 23.1], [-3.74, 7.95, 6.53], [-2.49, 7.22, 6.53], [-2.51, 7.21, 9.86], [-3.76, 7.94, 9.85], [-3.75, 7.95, 13.22], [-2.5, 7.22, 13.22], [-2.5, 7.22, 16.46], [-3.75, 7.95, 16.46], [-3.76, 7.95, 19.78], [-2.51, 7.22, 19.78], [-2.52, 7.23, 23.12], [-3.77, 7.96, 23.15], [-9.58, 3.4, 38.03], [-6.7, 3.18, 38.15], [-6.7, 3.18, 35.31], [-9.58, 3.4, 35.28], [-9.58, 3.4, 32.47], [-6.7, 3.18, 32.47], [-6.7, 3.18, 29.63], [-9.58, 3.4, 29.64], [-9.58, 3.4, 26.89], [-6.7, 3.18, 26.77], [-6.58, 6.0, 38.03], [-3.7, 5.79, 38.15], [-3.7, 5.78, 35.31], [-6.58, 6.0, 35.28], [-6.58, 6.0, 32.47], [-3.7, 5.78, 32.47], [-3.7, 5.78, 29.63], [-6.58, 6.0, 29.64], [-6.58, 6.0, 26.89], [-3.7, 5.78, 26.78], [-6.83, 0.37, 38.03], [-3.95, 0.15, 38.15], [-3.95, 0.15, 35.31], [-6.83, 0.37, 35.28], [-6.83, 0.37, 32.47], [-3.95, 0.15, 32.47], [-3.95, 0.15, 29.63], [-6.83, 0.37, 29.64], [-6.83, 0.37, 26.89], [-3.95, 0.15, 26.77], [-3.82, 2.97, 38.03], [-0.94, 2.75, 38.15], [-0.95, 2.75, 35.31], [-3.83, 2.97, 35.28], [-3.83, 2.97, 32.47], [-0.95, 2.75, 32.47], [-0.95, 2.75, 29.63], [-3.83, 2.97, 29.65], [-3.82, 2.97, 26.89], [-0.95, 2.75, 26.77], [-1.07, -0.07, 38.03], [-9.45, 6.22, 38.15], [-9.45, 6.22, 35.31], [-1.07, -0.07, 35.28], [-1.07, -0.07, 32.47], [-9.46, 6.22, 32.47], [-9.46, 6.22, 29.63], [-1.07, -0.07, 29.64], [-1.07, -0.07, 26.88], [-9.46, 6.22, 26.77]], "largest_force_eV_per_A": 0.078}, "notes_on_the_results": {"warnings": ["YP has few states at its Fermi level, which its faces, strain or doping can therefore move, and it's calculated without spin–orbit coupling. On this k-mesh its slab shows a gap of 0.13 eV, within which that level is unsure, and the standard errors allow half of it."]}, "run_times": ["structure search with the learned potential PET-MAD and D3 (230 atoms): 926 s on 16 vCPUs (AMD EPYC).", "r²SCAN+rVV10 potentials and edges of a bulk crystal in our DFT code (4 atoms): 3 s on 16 vCPUs (AMD EPYC).", "HSE06 band edges of a bulk crystal in our DFT code (4 atoms): 4 s on 16 vCPUs (AMD EPYC).", "r²SCAN+rVV10 relaxation of a slab in our DFT code, 3 runs (50 to 230 atoms): 60 to 296 s each on 16 vCPUs (Intel Xeon).", "r²SCAN+rVV10 single point of a slab in our DFT code (230 atoms): 186 s on 60 vCPUs (Intel Xeon).", "r²SCAN+rVV10 single point of a slab in our DFT code, 2 runs (50 to 180 atoms): 97 to 347 s each on 16 vCPUs (Intel Xeon)."]}